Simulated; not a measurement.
{"formula": "LiZr2N3", "space_group": "Immm", "property": "Bader charges", "method": {"name": "r²SCAN, with Bader's analysis of the density", "program": "our DFT code", "known_error": "In our tests on over 100 crystals, our DFT code's and VASP's mean charges of an element differed by 0.01 e in the median, and by about 0.3 e at most, in perchlorates, where our DFT code's match a calculation with all the electrons."}, "notes": ["Sites are numbered by element in the order of the structure's list, and are given only where an element's atoms differ by 0.05 e or more.", "A Bader charge is not an oxidation state: in a salt it's usually smaller, and in an alloy it also counts how the atoms share the space.", "Our own script averages the atoms' charges, and gives any maximum of the density on a bond between two like atoms of a non-metal or metalloid to those atoms."], "structure": {"cell": {"a": 3.249, "b": 4.366, "c": 9.905}, "sites": [["Li", "2a", 0, 0, 0], ["Zr", "4i", 0, 0, 0.3388], ["N", "2d", 0.5, 0, 0.5], ["N", "4j", 0.5, 0, 0.1904]], "relaxed_in": "r²SCAN", "starting_structure": "a guess, made by putting other elements into another crystal's structure, and relaxing or resizing it with learned potentials"}, "values": {"mean_charges_e": {"Li": 0.89, "Zr": 2.33, "N": -1.85}, "charges_of_unlike_sites_e": {"N1": -1.92, "N2": -1.82}, "mean_basin_volumes_Å3": {"Li": 3.3, "Zr": 10.7, "N": 15.2}}, "ground_state": {"method": "r²SCAN", "program": "our DFT code", "energy_above_hull_meV_per_atom": 0, "magnetic_order": "none"}, "notes_on_the_results": {"notes": ["The remaining notes are on the crystal's structure and ground state.", "At its size, the gap in r²SCAN is typically 20 to 40% too narrow, by our tests, and can be under half the real one."]}, "run_times": {"this_property": ["Our DFT code, r²SCAN single point with Bader charges (6 atoms, 540 k-points): 12 s on 4 vCPUs (Intel Xeon)."]}}